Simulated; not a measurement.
{"material": "Fm-3m Ir(111) on Fm-3m HfO₂(111)", "family": "metals on semiconductors and insulators", "design": {"substrate": "HfO2 Fm-3m", "film": "Ir", "fit": 1}, "method": "One abrupt interface between two stoichiometric slabs in vacuum, at 0 K, with the film strained to the substrate. Indices are on the axes of each space group's standard setting. Each crystal was relaxed beforehand in r²SCAN+rVV10 in VASP. The learned potential PET-MAD ranked its faces and endings, and with D3 chose the arrangement, and but for magnetic metals and some other magnets set the film's thinning and inner displacements and each slab's far face, which DFT holds as they are. r²SCAN+rVV10 in our DFT code (PAW, 480 eV, dipole correction) relaxed up to 6 Å on each side of the interface, and the same atoms of each slab alone, for up to three pairs of endings. The values are those of the pair with the highest work of separation less the cost of its two cuts, which is the potential's less what the bare slabs gain in DFT. Band edges are those of the unstrained bulk crystals in HSE06, plus any spin–orbit shift from r²SCAN in VASP, lined up by the atoms' potentials in each slab's middle, and followed to the interface along any field there.", "check_against_measurements": {"summary": "The barriers were compared with published measurements on 249 pairs, whatever face was measured and with a pair's two barriers related by its measured gap, and were 0.45 eV off for electrons and 0.53 for holes (root mean square), with the largest misses on wide gaps. Their differences between two substrates under one metal beat predicting none, though for electrons only narrowly without the gaps of over 5 eV, but those between two metals on one substrate didn't: they were 0.44 eV off against 0.38, though 70% of those measured at 0.2 eV or more had the right sign. The works were compared with those of 62 pairs, mostly from liquid drops on ceramics or glass and then raised by 28% (the median by which the solid metals' calculated surface energies exceed their liquids' measured surface tensions), and were 0.76 J/m² too high on average, most of all on nitrides, SiC and diamond, and their differences were worse than predicting none (1.04 against 0.54 J/m²). The dipole is unchecked. Where two metals' barriers were calculated to differ by 0.65 eV or more, the measured difference was typically a third of that, so a ranking of metals is the calculation's, and may not hold in real contacts. The 25 electron barriers that were calculated at 0.6 eV or less, with 1.5 eV or more for holes, were 0.5 eV too low on average. About a fifth of the library was added after this comparison: most of its magnets, ordered alloys and semimetals, every crystal of over 24 atoms, and those with Pr, Nd or a noble gas. Eleven electron barriers with those metals, seven of them Cr's, were then 0.77 eV off, or 0.43 without Cr on BN, which was 2.2 eV too low. Three more were stopped unfinished.", "properties": {"electron barrier": {"bar": "missed, with an error in a change of substrate of 0.63 eV, against a bar of 0.40 and 1.31 for predicting no change", "least_change_taken_as_resolved": "0.65 eV"}, "hole barrier": {"bar": "missed, with an error in a change of substrate of 0.80 eV, against a bar of 0.40 and 1.71 for predicting no change", "least_change_taken_as_resolved": "0.8 eV"}}, "failed": {"a barrier's change between two metals on one substrate": "an error of 0.44 eV, against a bar of 0.40 and 0.38 for predicting no change", "work of separation": "an error in a change of 1.04 J/m², against a bar of 0.45 and 0.54 for predicting no change"}}, "known_limit": "Against measurements of liquid metals on crystals with a gap, this method's works of separation did worse than predicting no change. They are those of ideal, clean faces, and can be many times the measured ones, above all on diamond, SiC and nitrides. Our DFT code often warns that a k-mesh, which is shifted off Γ, lacks the crystal's symmetry. For 107 bulk crystals with that warning, the HSE06 gaps were within 0.1 eV of VASP's. Its effect on the slabs is untested.", "warnings": ["Nothing tests how far the two crystals would react in time, or whether this interface could be grown. Other faces, endings or oxygen contents can give very different values."], "substrate": {"formula": "HfO2", "space_group": "Fm-3m", "lattice_lengths_A": [5.038, 5.038, 5.038], "face": "(111)", "cells_in_the_ending": 1, "outer_planes_before_relaxing": "O, Hf at 0.7 Å, O at 1.5 Å, O at 2.9 Å", "on_the_relaxed_bare_face": "each element's outermost atom lies at a depth of 0.0 Å for O and 0.8 Å for Hf", "hse06_gap_eV": 5.43, "r2scan_rvv10_gap_without_spin_orbit_coupling_eV": 4.29, "spin_orbit_coupling_included": true, "bare_ionisation_energy_eV": 7.85, "bare_electron_affinity_eV": 2.42}, "film": {"formula": "Ir", "space_group": "Fm-3m", "lattice_lengths_A": [3.833, 3.833, 3.833], "face": "(111)", "cells_in_the_ending": 1, "outer_planes_before_relaxing": "Ir, Ir at 2.2 Å", "note": "The lattice lengths are the unstrained crystal's, and the bare levels the strained film's.", "bare_work_function_eV": 5.63}, "fit": "7 cells of Ir(111) on 4 of HfO₂(111), with [3-1-2] along [10-1], in 44.0 Å² and 126 atoms; the film is strained by −0.6% and −0.6% in the plane and +0.5% along its normal", "values": {"electron_barrier_eV": 2.64, "hole_barrier_eV": 2.79, "work_of_separation_J_per_m2": 1.43, "shortest_distance_across_A": 2.12, "interface_dipole_eV": 0.57}, "standard_errors": {}, "definitions": {"electron_barrier_eV": "The substrate's conduction edge less the Fermi level.", "hole_barrier_eV": "The Fermi level less the substrate's valence edge.", "work_of_separation_J_per_m2": "The energy to part the interface into two relaxed slabs, with the film still strained.", "shortest_distance_across_A": "The shortest distance between an atom of the substrate and one of the film.", "interface_dipole_eV": "How far joining raises the film's levels against the substrate's, from where a common vacuum level puts them."}, "search": ["the learned potential PET-MAD, with D3's dispersion, relaxed 32 placings, and has a work of separation of 1.46 J/m² for this one", "HfO₂ ends, before relaxing and in one cell of its face, in O, Hf at 0.7 Å, O at 1.5 Å, O at 2.9 Å"], "other_endings": [], "bonding": "shortest distance across 2.12 Å (Ir–O, the film's atom first); contacts within 1.17 times their covalent radii and 0.7 Å of both atoms' shortest: Ir–O 6.8 per nm² at 2.12 Å, Ir–Hf 9.1 per nm² at 2.69–3.38 Å", "structure": {"cell_A": [[7.125, 0.0, 0.0], [-3.562, 6.17, 0.0], [0.0, 0.0, 46.08]], "symbols": "O Hf O O Hf O O Hf O O Hf O O Hf O O Hf O O Hf O O Hf O O Hf O O Hf O O Hf O O Hf O O Hf O O Hf O O Hf O O Hf O O Hf O O Hf O O Hf O O Hf O O Hf O O Hf O O Hf O O Hf O O Hf O O Hf O O Hf O O Hf O Ir Ir Ir Ir Ir Ir Ir Ir Ir Ir Ir Ir Ir Ir Ir Ir Ir Ir Ir Ir Ir Ir Ir Ir Ir Ir Ir Ir Ir Ir Ir Ir Ir Ir Ir Ir Ir Ir Ir Ir Ir Ir", "substrate_atoms": 84, "positions_from_the_learned_potential_A": [[0.0, 2.06, 6.86], [3.56, 6.16, 7.66], [1.78, 1.03, 8.39], [3.56, 6.17, 9.79], [1.78, 1.03, 10.53], [-0.0, 2.06, 11.26], [1.78, 1.03, 12.73], [0.0, 2.06, 13.46], [-0.0, 0.0, 14.18], [0.0, 2.06, 15.64], [-0.0, 0.0, 16.36], [1.78, 1.03, 17.09], [-0.0, 0.0, 18.55], [1.78, 1.03, 19.27], [0.0, 2.06, 20.0], [1.89, 1.09, 21.52], [0.0, 2.04, 22.18], [7.12, 0.0, 22.56], [0.02, 1.8, 24.52], [3.56, 6.17, 25.5], [2.07, 1.12, 26.06], [-1.78, 5.14, 6.86], [5.34, 3.08, 7.66], [0.0, 4.11, 8.39], [5.34, 3.08, 9.79], [-0.01, 4.11, 10.53], [-1.78, 5.14, 11.26], [-0.0, 4.11, 12.73], [-1.78, 5.14, 13.46], [-1.78, 3.09, 14.18], [-1.78, 5.14, 15.64], [-1.78, 3.09, 16.36], [-0.0, 4.11, 17.09], [-1.78, 3.09, 18.55], [-0.0, 4.11, 19.27], [-1.78, 5.14, 20.0], [0.0, 4.12, 21.38], [-1.8, 5.15, 22.18], [-1.61, 3.18, 23.05], [-2.02, 5.25, 24.52], [-1.79, 3.1, 25.09], [-0.0, 4.12, 25.57], [3.56, 2.06, 6.86], [-0.0, 6.16, 7.66], [5.34, 1.03, 8.39], [0.0, 6.17, 9.79], [5.34, 1.03, 10.53], [3.56, 2.06, 11.26], [5.34, 1.03, 12.73], [3.56, 2.06, 13.46], [3.56, 0.0, 14.18], [3.56, 2.06, 15.64], [3.56, 0.0, 16.36], [5.34, 1.03, 17.09], [3.56, 0.0, 18.55], [5.34, 1.03, 19.27], [3.56, 2.06, 20.0], [5.24, 1.09, 21.52], [3.56, 2.06, 22.15], [-0.01, 5.97, 23.05], [3.56, 2.06, 24.23], [0.02, 6.17, 25.09], [5.12, 1.23, 26.05], [1.78, 5.14, 6.86], [1.78, 3.08, 7.66], [3.56, 4.11, 8.39], [1.78, 3.08, 9.79], [3.56, 4.11, 10.53], [1.78, 5.14, 11.26], [3.56, 4.11, 12.73], [1.78, 5.14, 13.46], [1.78, 3.09, 14.18], [1.78, 5.14, 15.64], [1.78, 3.09, 16.36], [3.56, 4.11, 17.09], [1.78, 3.09, 18.55], [3.56, 4.11, 19.27], [1.78, 5.14, 20.0], [3.56, 3.99, 21.52], [1.79, 5.15, 22.17], [1.61, 3.19, 23.05], [2.0, 5.3, 24.53], [1.77, 3.07, 25.09], [3.5, 3.82, 26.06], [4.07, 0.59, 39.22], [5.6, 0.3, 37.05], [5.09, 1.77, 34.84], [4.06, 0.59, 32.6], [5.59, 0.3, 30.42], [5.12, 1.75, 28.11], [-2.03, 5.88, 39.22], [-0.51, 5.59, 37.05], [2.54, 0.89, 34.84], [-2.03, 5.88, 32.59], [-0.51, 5.61, 30.4], [2.52, 0.87, 28.11], [0.0, 4.12, 39.22], [1.53, 3.83, 37.05], [1.02, 5.3, 34.84], [0.0, 4.12, 32.61], [1.55, 3.81, 30.4], [1.02, 5.29, 28.26], [2.55, 5.0, 39.22], [4.07, 4.71, 37.05], [-0.0, 0.01, 34.84], [2.55, 5.0, 32.59], [4.08, 4.7, 30.41], [0.0, 0.0, 28.23], [4.58, 3.24, 39.22], [-1.02, 2.95, 37.05], [-1.53, 4.41, 34.84], [4.58, 3.23, 32.6], [-1.04, 2.93, 30.4], [-1.52, 4.41, 28.26], [-0.51, 1.48, 39.22], [1.02, 1.18, 37.05], [0.51, 2.65, 34.84], [-0.51, 1.47, 32.59], [1.02, 1.18, 30.41], [0.51, 2.65, 28.26], [2.04, 2.36, 39.22], [3.56, 2.06, 37.05], [3.05, 3.53, 34.84], [2.04, 2.36, 32.6], [3.56, 2.06, 30.3], [3.06, 3.56, 28.11]], "relaxed_positions_A": [[0.0, 2.06, 6.86], [3.56, 6.16, 7.66], [1.78, 1.03, 8.39], [3.56, 6.17, 9.79], [1.78, 1.03, 10.53], [-0.0, 2.06, 11.26], [1.78, 1.03, 12.73], [0.0, 2.06, 13.46], [0.0, 0.0, 14.18], [0.0, 2.06, 15.64], [0.0, 0.0, 16.36], [1.78, 1.03, 17.09], [0.0, 0.0, 18.55], [1.78, 1.03, 19.27], [0.0, 2.06, 20.0], [1.89, 1.09, 21.51], [0.0, 2.05, 22.21], [7.12, 0.0, 22.52], [0.03, 1.78, 24.49], [3.56, 6.17, 25.52], [2.07, 1.11, 26.03], [-1.78, 5.14, 6.86], [5.34, 3.08, 7.66], [0.0, 4.11, 8.39], [5.34, 3.08, 9.79], [-0.01, 4.11, 10.53], [-1.78, 5.14, 11.26], [0.0, 4.11, 12.73], [-1.78, 5.14, 13.46], [-1.78, 3.09, 14.18], [-1.78, 5.14, 15.64], [-1.78, 3.09, 16.36], [0.0, 4.11, 17.09], [-1.78, 3.09, 18.55], [0.0, 4.11, 19.27], [-1.78, 5.14, 20.0], [-0.0, 4.11, 21.37], [-1.79, 5.14, 22.21], [-1.61, 3.17, 23.04], [-2.04, 5.25, 24.49], [-1.8, 3.11, 25.1], [-0.0, 4.11, 25.47], [3.56, 2.06, 6.86], [-0.0, 6.16, 7.66], [5.34, 1.03, 8.39], [0.0, 6.17, 9.79], [5.34, 1.03, 10.53], [3.56, 2.06, 11.26], [5.34, 1.03, 12.73], [3.56, 2.06, 13.46], [3.56, 0.0, 14.18], [3.56, 2.06, 15.64], [3.56, 0.0, 16.36], [5.34, 1.03, 17.09], [3.56, 0.0, 18.55], [5.34, 1.03, 19.27], [3.56, 2.06, 20.0], [5.24, 1.09, 21.51], [3.56, 2.06, 22.17], [-0.01, 5.98, 23.04], [3.56, 2.06, 24.22], [0.03, 6.17, 25.1], [5.13, 1.24, 26.03], [1.78, 5.14, 6.86], [1.78, 3.08, 7.66], [3.56, 4.11, 8.39], [1.78, 3.08, 9.79], [3.56, 4.11, 10.53], [1.78, 5.14, 11.26], [3.56, 4.11, 12.73], [1.78, 5.14, 13.46], [1.78, 3.09, 14.18], [1.78, 5.14, 15.64], [1.78, 3.09, 16.36], [3.56, 4.11, 17.09], [1.78, 3.09, 18.55], [3.56, 4.11, 19.27], [1.78, 5.14, 20.0], [3.56, 3.99, 21.51], [1.79, 5.15, 22.2], [1.62, 3.19, 23.04], [2.01, 5.31, 24.49], [1.76, 3.06, 25.1], [3.48, 3.82, 26.04], [4.08, 0.59, 39.18], [5.6, 0.3, 37.01], [5.09, 1.77, 34.8], [4.07, 0.6, 32.57], [5.59, 0.3, 30.38], [5.12, 1.74, 28.1], [-2.03, 5.88, 39.18], [-0.5, 5.59, 37.01], [2.55, 0.88, 34.8], [-2.03, 5.89, 32.57], [-0.51, 5.6, 30.35], [2.52, 0.87, 28.09], [0.0, 4.12, 39.18], [1.53, 3.82, 37.01], [1.02, 5.29, 34.8], [0.0, 4.12, 32.58], [1.55, 3.82, 30.35], [1.02, 5.28, 28.21], [2.55, 5.0, 39.18], [4.08, 4.71, 37.01], [0.0, 0.0, 34.8], [2.55, 5.0, 32.57], [4.08, 4.7, 30.38], [0.0, 0.0, 28.21], [4.58, 3.24, 39.18], [-1.01, 2.94, 37.01], [-1.52, 4.41, 34.8], [4.59, 3.23, 32.57], [-1.03, 2.93, 30.35], [-1.51, 4.41, 28.21], [-0.5, 1.47, 39.18], [1.02, 1.18, 37.01], [0.51, 2.65, 34.8], [-0.51, 1.48, 32.57], [1.02, 1.18, 30.38], [0.5, 2.66, 28.21], [2.04, 2.35, 39.18], [3.57, 2.06, 37.01], [3.06, 3.53, 34.8], [2.04, 2.36, 32.57], [3.56, 2.06, 30.28], [3.06, 3.56, 28.1]], "largest_force_eV_per_A": 0.029}, "run_times": ["structure search with the learned potential PET-MAD and D3 (126 atoms): 270 s on 16 vCPUs (Intel Xeon).", "r²SCAN+rVV10 potentials and edges of a bulk crystal in our DFT code (3 atoms): 7 s on 16 vCPUs (Intel Xeon).", "HSE06 band edges of a bulk crystal in our DFT code (3 atoms): 8 s on 16 vCPUs (Intel Xeon).", "r²SCAN+rVV10 relaxation of a slab in our DFT code, 3 runs (42 to 126 atoms): 216 to 1,577 s each on 16 vCPUs (Intel Xeon).", "r²SCAN+rVV10 single point of a slab in our DFT code (126 atoms): 291 s on 60 vCPUs (Intel Xeon).", "r²SCAN+rVV10 single point of a slab in our DFT code, 2 runs (42 to 84 atoms): 88 to 202 s each on 16 vCPUs (Intel Xeon)."]}